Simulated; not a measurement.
{"material": "Pm-3m FeNi₃(100) on P4₂/nmc ZrO₂(001)", "family": "metals on semiconductors and insulators", "design": {"substrate": "ZrO2 P4_2/nmc", "film": "FeNi3", "fit": 1}, "method": "One abrupt interface between two stoichiometric slabs in vacuum, at 0 K, with the film strained to the substrate. Indices are on the axes of each space group's standard setting. Each crystal was relaxed beforehand in r²SCAN+rVV10 in VASP. The learned potential PET-MAD ranked its faces and endings, and with D3 chose the arrangement, and but for magnetic metals and some other magnets set the film's thinning and inner displacements and each slab's far face, which DFT holds as they are. r²SCAN+rVV10 in our DFT code (PAW, 480 eV, dipole correction) relaxed up to 6 Å on each side of the interface, and the same atoms of each slab alone, for up to three pairs of endings. The values are those of the pair with the highest work of separation less the cost of its two cuts, which is the potential's less what the bare slabs gain in DFT. Band edges are those of the unstrained bulk crystals in HSE06, plus any spin–orbit shift from r²SCAN in VASP, lined up by the atoms' potentials in each slab's middle, and followed to the interface along any field there.", "check_against_measurements": {"summary": "The barriers were compared with published measurements on 249 pairs, whatever face was measured and with a pair's two barriers related by its measured gap, and were 0.45 eV off for electrons and 0.53 for holes (root mean square), with the largest misses on wide gaps. Their differences between two substrates under one metal beat predicting none, though for electrons only narrowly without the gaps of over 5 eV, but those between two metals on one substrate didn't: they were 0.44 eV off against 0.38, though 70% of those measured at 0.2 eV or more had the right sign. The works were compared with those of 62 pairs, mostly from liquid drops on ceramics or glass and then raised by 28% (the median by which the solid metals' calculated surface energies exceed their liquids' measured surface tensions), and were 0.76 J/m² too high on average, most of all on nitrides, SiC and diamond, and their differences were worse than predicting none (1.04 against 0.54 J/m²). The dipole is unchecked. Where two metals' barriers were calculated to differ by 0.65 eV or more, the measured difference was typically a third of that, so a ranking of metals is the calculation's, and may not hold in real contacts. The 25 electron barriers that were calculated at 0.6 eV or less, with 1.5 eV or more for holes, were 0.5 eV too low on average. About a fifth of the library was added after this comparison: most of its magnets, ordered alloys and semimetals, every crystal of over 24 atoms, and those with Pr, Nd or a noble gas. Eleven electron barriers with those metals, seven of them Cr's, were then 0.77 eV off, or 0.43 without Cr on BN, which was 2.2 eV too low. Three more were stopped unfinished.", "properties": {"electron barrier": {"bar": "missed, with an error in a change of substrate of 0.63 eV, against a bar of 0.40 and 1.31 for predicting no change", "least_change_taken_as_resolved": "0.65 eV"}, "hole barrier": {"bar": "missed, with an error in a change of substrate of 0.80 eV, against a bar of 0.40 and 1.71 for predicting no change", "least_change_taken_as_resolved": "0.8 eV"}}, "failed": {"a barrier's change between two metals on one substrate": "an error of 0.44 eV, against a bar of 0.40 and 0.38 for predicting no change", "work of separation": "an error in a change of 1.04 J/m², against a bar of 0.45 and 0.54 for predicting no change"}}, "known_limit": "Against measurements of liquid metals on crystals with a gap, this method's works of separation did worse than predicting no change. They are those of ideal, clean faces, and can be many times the measured ones, above all on diamond, SiC and nitrides.", "warnings": ["Nothing tests how far the two crystals would react in time, or whether this interface could be grown. Other faces, endings or oxygen contents can give very different values."], "substrate": {"formula": "ZrO2", "space_group": "P4_2/nmc", "lattice_lengths_A": [3.596, 3.596, 5.201], "face": "(001)", "cells_in_the_ending": 1, "outer_planes_before_relaxing": "O, Zr at 1.0 Å, O at 2.1 Å, O at 2.6 Å", "on_the_relaxed_bare_face": "each element's outermost atom lies at a depth of 0.0 Å for O and 0.9 Å for Zr", "hse06_gap_eV": 5.69, "r2scan_rvv10_gap_without_spin_orbit_coupling_eV": 4.58, "spin_orbit_coupling_included": true, "bare_ionisation_energy_eV": 8.89, "bare_electron_affinity_eV": 3.2}, "film": {"formula": "FeNi3", "space_group": "Pm-3m", "lattice_lengths_A": [3.505, 3.505, 3.505], "face": "(100)", "cells_in_the_ending": 1, "outer_planes_before_relaxing": "Ni₂, FeNi at 1.8 Å", "on_the_relaxed_bare_face": "each element's outermost atom lies at a depth of 0.0 Å for Ni and 1.6 Å for Fe", "note": "The lattice lengths are the unstrained crystal's, and the bare levels the strained film's.", "bare_work_function_eV": 4.71}, "fit": "1 cell of FeNi₃(100) on 1 of ZrO₂(001), with [001] along [100], in 12.9 Å² and 37 atoms; the film is strained by +2.6% and +2.6% in the plane and −2.9% along its normal", "values": {"electron_barrier_eV": 1.25, "hole_barrier_eV": 4.44, "work_of_separation_J_per_m2": 1.93, "shortest_distance_across_A": 1.97, "interface_dipole_eV": 0.26}, "standard_errors": {}, "definitions": {"electron_barrier_eV": "The substrate's conduction edge less the Fermi level.", "hole_barrier_eV": "The Fermi level less the substrate's valence edge.", "work_of_separation_J_per_m2": "The energy to part the interface into two relaxed slabs, with the film still strained.", "shortest_distance_across_A": "The shortest distance between an atom of the substrate and one of the film.", "interface_dipole_eV": "How far joining raises the film's levels against the substrate's, from where a common vacuum level puts them."}, "search": ["the learned potential PET-MAD, with D3's dispersion, relaxed 32 placings of 2 pairs of endings, and has a work of separation of 1.96 J/m² for this one", "ZrO₂ ends, before relaxing and in one cell of its face, in O, Zr at 1.0 Å, O at 2.1 Å, O at 2.6 Å", "FeNi₃ ends, before relaxing and in one cell of its face, in Ni₂, FeNi at 1.8 Å", "the potential has no spin, and was given Cr in place of Fe", "in the search, ferromagnetic FeNi₃ kept its bulk's structure throughout"], "other_endings": ["in the same DFT with FeNi₃ ending in FeNi, Ni₂ at 1.8 Å, which ranks 0.09 J/m² behind: electron barrier 1.57 eV, hole barrier 4.12 eV, dipole −0.03 eV and work of separation 1.88 J/m², with a bare work function of 4.75 eV for FeNi₃ and Fe–O nearest across (its joined cell's furthest atom, of O, moved 0.46 Å)"], "bonding": "shortest distance across 1.97 Å (Ni–O, the film's atom first); contacts within 1.17 times their covalent radii and 0.7 Å of both atoms' shortest: Ni–O 15.5 per nm² at 1.97–2.02 Å", "structure": {"cell_A": [[3.596, 0.0, 0.0], [0.0, 3.596, 0.0], [0.0, 0.0, 44.8]], "symbols": "O Zr O O Zr O O Zr O O Zr O O Zr O O Zr O O Zr O Fe Ni Ni Ni Fe Ni Ni Ni Fe Ni Ni Ni Fe Ni Ni Ni", "substrate_atoms": 21, "positions_from_the_learned_potential_A": [[1.78, 0.01, 6.89], [1.78, 1.8, 7.83], [3.58, 1.81, 8.77], [1.78, 0.01, 9.5], [3.58, 0.0, 10.47], [3.59, 1.8, 11.48], [1.8, 0.0, 12.08], [1.8, 1.8, 13.09], [0.0, 1.8, 14.13], [1.8, 0.0, 14.65], [0.0, 0.0, 15.69], [0.0, 1.8, 16.74], [1.8, 0.0, 17.25], [1.8, 1.8, 18.29], [0.0, 1.86, 19.36], [1.8, 0.07, 19.9], [3.6, 0.04, 20.89], [0.03, 1.84, 21.94], [1.85, 0.05, 22.55], [1.85, 1.85, 23.49], [0.04, 2.1, 24.5], [0.91, 3.05, 37.91], [2.7, 1.25, 37.91], [2.7, 3.05, 36.21], [0.91, 1.25, 36.21], [0.91, 3.05, 34.51], [2.7, 1.25, 34.51], [2.7, 3.05, 32.81], [0.91, 1.25, 32.81], [0.91, 3.05, 31.1], [2.7, 1.25, 31.1], [2.7, 3.05, 29.4], [0.91, 1.25, 29.4], [0.91, 3.05, 27.7], [2.7, 1.25, 27.7], [2.7, 3.05, 26.0], [0.91, 1.25, 26.0]], "relaxed_positions_A": [[1.78, 0.01, 6.89], [1.78, 1.8, 7.83], [3.58, 1.81, 8.77], [1.78, 0.01, 9.5], [3.58, 0.0, 10.47], [3.59, 1.8, 11.48], [1.8, 0.0, 12.08], [1.8, 1.8, 13.09], [0.0, 1.8, 14.13], [1.8, 0.0, 14.65], [0.0, 0.0, 15.69], [0.0, 1.8, 16.74], [1.8, 0.0, 17.25], [1.8, 1.8, 18.29], [0.0, 1.82, 19.32], [1.8, 0.03, 19.89], [3.6, 0.06, 20.9], [-0.0, 1.86, 21.91], [1.79, 0.07, 22.54], [1.8, 1.87, 23.5], [0.0, 2.03, 24.49], [0.92, 3.02, 37.88], [2.72, 1.22, 37.88], [2.72, 3.02, 36.17], [0.92, 1.22, 36.17], [0.92, 3.02, 34.47], [2.72, 1.22, 34.47], [2.72, 3.02, 32.77], [0.92, 1.22, 32.77], [0.92, 3.02, 31.07], [2.72, 1.22, 31.07], [2.73, 3.01, 29.38], [0.92, 1.22, 29.38], [0.95, 3.03, 27.66], [2.69, 1.19, 27.69], [2.74, 3.05, 26.0], [0.94, 1.23, 26.03]], "largest_force_eV_per_A": 0.034}, "run_times": ["structure search with the learned potential PET-MAD and D3 (37 atoms): 107 s on 16 vCPUs (AMD EPYC).", "r²SCAN+rVV10 potentials and edges of a bulk crystal in our DFT code (6 atoms): 4 s on 16 vCPUs (AMD EPYC).", "HSE06 band edges of a bulk crystal in our DFT code (6 atoms): 6 s on 16 vCPUs (AMD EPYC).", "r²SCAN+rVV10 relaxation of a slab in our DFT code, 5 runs (16 to 37 atoms): 20 to 426 s each on 16 vCPUs (AMD EPYC).", "r²SCAN+rVV10 single point of a slab in our DFT code, 5 runs (16 to 37 atoms): 13 to 261 s each on 16 vCPUs (AMD EPYC, Intel Xeon)."]}